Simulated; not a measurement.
{"material": "Pm-3m NbIr₃(100) on Cm B₄C(010)", "family": "metals on semiconductors and insulators", "design": {"substrate": "B4C", "film": "NbIr3", "fit": 1}, "method": "One abrupt interface between two stoichiometric slabs in vacuum, at 0 K, with the film strained to the substrate. Indices are on the axes of each space group's standard setting. Each crystal was relaxed beforehand in r²SCAN+rVV10 in VASP. The learned potential PET-MAD ranked its faces and endings, and with D3 chose the arrangement, and but for magnetic metals and some other magnets set the film's thinning and inner displacements and each slab's far face, which DFT holds as they are. r²SCAN+rVV10 in our DFT code (PAW, 480 eV, dipole correction) relaxed up to 6 Å on each side of the interface, and the same atoms of each slab alone, for up to three pairs of endings. The values are those of the pair with the highest work of separation less the cost of its two cuts, which is the potential's less what the bare slabs gain in DFT. That pair's bare substrate is then looked up in a table, made once beforehand, of the slabs that this library's calculations relaxed for the same cut of that face. The lowest in the same cell and on the same k-mesh is taken, unless one on another mesh, or in a smaller cell that tiles this one, is clearly lower. Any with more paired anions is passed over. The table's slab is run as it stands, in this cell and on this k-mesh, and here it's 0.26 J/m² lower than the search's own. So the work of separation, the substrate's bare levels and the dipole are that slab's. The bare film is the search's own, and may not be its lowest. The field that carries the joined cell's band edges to the interface is still fitted with the search's own slab. Band edges are those of the unstrained bulk crystals in HSE06, plus any spin–orbit shift, lined up by the atoms' potentials in each slab's middle, and followed to the interface along any field there.", "check_against_measurements": {"summary": "The barriers were compared with published measurements on 249 pairs, whatever face was measured and with a pair's two barriers related by its measured gap, and were 0.45 eV off for electrons and 0.53 for holes (root mean square), with the largest misses on wide gaps. Their differences between two substrates under one metal beat predicting none, though for electrons only narrowly without the gaps of over 5 eV, but those between two metals on one substrate didn't: they were 0.44 eV off against 0.38, though 70% of those measured at 0.2 eV or more had the right sign. The works were compared with those of 62 pairs, mostly from liquid drops on ceramics or glass and then raised by 28% (the median by which the solid metals' calculated surface energies exceed their liquids' measured surface tensions), and were 0.76 J/m² too high on average, most of all on nitrides, SiC and diamond, and their differences were worse than predicting none (1.04 against 0.54 J/m²). The dipole is unchecked. Where two metals' barriers were calculated to differ by 0.65 eV or more, the measured difference was typically a third of that, so a ranking of metals is the calculation's, and may not hold in real contacts. The 25 electron barriers that were calculated at 0.6 eV or less, with 1.5 eV or more for holes, were 0.5 eV too low on average. About a fifth of the library was added after this comparison: most of its magnets, ordered alloys and semimetals, every crystal of over 24 atoms, and those with Pr, Nd or a noble gas. Eleven electron barriers with those metals, seven of them Cr's, were then 0.77 eV off, or 0.43 without Cr on BN, which was 2.2 eV too low. Three more were stopped unfinished.", "properties": {"electron barrier": {"bar": "missed, with an error in a change of substrate of 0.63 eV, against a bar of 0.40 and 1.31 for predicting no change", "least_change_taken_as_resolved": "0.65 eV"}, "hole barrier": {"bar": "missed, with an error in a change of substrate of 0.80 eV, against a bar of 0.40 and 1.71 for predicting no change", "least_change_taken_as_resolved": "0.8 eV"}}, "failed": {"a barrier's change between two metals on one substrate": "an error of 0.44 eV, against a bar of 0.40 and 0.38 for predicting no change", "work of separation": "an error in a change of 1.04 J/m², against a bar of 0.45 and 0.54 for predicting no change"}}, "known_limit": "Against measurements of liquid metals on crystals with a gap, this method's works of separation did worse than predicting no change. They are those of ideal, clean faces, and can be many times the measured ones, above all on diamond, SiC and nitrides.", "warnings": ["B₄C is a small ordered cell, which stands for a crystal whose mixed atoms are usually disordered. Its gap and band edges may differ from a random one's by a few tenths of an eV.", "Real boron carbide's gap is much narrower than any ordered cell's.", "Nothing tests how far the two crystals would react in time, or whether this interface could be grown. Other faces, endings or oxygen contents can give very different values."], "caution": "Some of these results are doubtful; see the notes after them.", "substrate": {"formula": "B4C", "space_group": "Cm", "lattice_lengths_A": [8.747, 5.592, 5.041], "face": "(010)", "cells_in_the_ending": 1, "outer_planes_before_relaxing": "B₂, B₂ at 0.5 Å, B₄C₃ at 1.4 Å, B₂ at 2.3 Å", "on_the_relaxed_bare_face": "each element's outermost atom lies at a depth of 0.0 Å for B and 1.7 Å for C", "hse06_gap_eV": 3.78, "r2scan_rvv10_gap_without_spin_orbit_coupling_eV": 3.19, "spin_orbit_coupling_included": false, "bare_ionisation_energy_eV": 6.68, "bare_electron_affinity_eV": 2.9}, "film": {"formula": "NbIr3", "space_group": "Pm-3m", "lattice_lengths_A": [3.888, 3.888, 3.888], "face": "(100)", "cells_in_the_ending": 1, "outer_planes_before_relaxing": "NbIr, Ir₂ at 1.9 Å", "on_the_relaxed_bare_face": "each element's outermost atom lies at a depth of 0.0 Å for Nb and 0.1 Å for Ir", "note": "The lattice lengths are the unstrained crystal's, and the bare levels the strained film's.", "bare_work_function_eV": 5.09}, "fit": "8 cells of NbIr₃(100) on 3 of B₄C(010), with [012] along [100], in 115.9 Å² and 366 atoms; the film is strained by +0.8% and −4.9% in the plane and +1.6% along its normal", "values": {"electron_barrier_eV": 2.19, "hole_barrier_eV": 1.6, "work_of_separation_J_per_m2": 4.26, "shortest_distance_across_A": 2.08, "interface_dipole_eV": -0.0}, "standard_errors": {"electron_barrier_eV": 0.17, "hole_barrier_eV": 0.17, "work_of_separation_J_per_m2": 0.33, "shortest_distance_across_A": 0.03, "interface_dipole_eV": 0.12}, "definitions": {"electron_barrier_eV": "The substrate's conduction edge less the Fermi level.", "hole_barrier_eV": "The Fermi level less the substrate's valence edge.", "work_of_separation_J_per_m2": "The energy to part the interface into two relaxed slabs, with the film still strained.", "shortest_distance_across_A": "The shortest distance between an atom of the substrate and one of the film.", "interface_dipole_eV": "How far joining raises the film's levels against the substrate's, from where a common vacuum level puts them.", "standard_errors": "Rough allowances for tied endings or joined cells, a field in a slab, charge in r²SCAN's bands or a semimetal's gap on the k-mesh. They aren't statistical, and leave out the method's own error."}, "search": ["the learned potential PET-MAD, with D3's dispersion, relaxed 32 placings of 4 pairs of endings, and has a work of separation of 4.51 J/m² for this one, against its own bare slabs", "B₄C ends, before relaxing and in one cell of its face, in B₂, B₂ at 0.5 Å, B₄C₃ at 1.4 Å, B₂ at 2.3 Å", "NbIr₃ ends, before relaxing and in one cell of its face, in NbIr, Ir₂ at 1.9 Å"], "other_endings": ["with B₄C ending in B, B₂ at 0.5 Å, B at 1.0 Å, B₄C₃ at 1.9 Å (the cut goes through a plane of B₂, and leaves it partly filled, with B) and NbIr₃ ending in Ir₂, NbIr at 1.9 Å, the search's own cells rank 0.31 J/m² behind in the same DFT, and that pair was taken no further", "with B₄C ending in B, B₂ at 0.5 Å, B at 1.0 Å, B₄C₃ at 1.9 Å (the cut goes through a plane of B₂, and leaves it partly filled, with B), the search's own cells rank 0.59 J/m² behind in the same DFT, and that pair was taken no further", "another pair of endings ties with the first, in this ranking or in the potential's alone, so its values could have come first"], "bonding": "shortest distance across 2.08 Å (Ir–B, the film's atom first); contacts within 1.17 times their covalent radii and 0.7 Å of both atoms' shortest: Ir–B 13.8 per nm² at 2.08–2.48 Å, Nb–C 2.6 per nm² at 2.12–2.53 Å, Nb–B 16.4 per nm² at 2.22–2.86 Å, Ir–C 1.7 per nm² at 2.23–2.31 Å", "structure": {"cell_A": [[-4.211, 7.666, 0.0], [-10.913, -7.666, 0.0], [0.0, 0.0, 40.96]], "symbols": "B B B B B B B B C C C B B B B B B B B B B B B C C C B B B B B B B B B B B B C C C B B B B B B B B B B B B C C C B B B B B B B B B B B B C C C B B B B B B B B B B B B C C C B B B B B B B B B B B B C C C B B B B B B B B B B B B C C C B B B B B B B B B B B B C C C B B B B B B B B B B B B C C C B B B B B B B B B B B B C C C B B B B B B B B B B B B C C C B B B B B B B B B B B B C C C B B B B B B B B B B B B C C C B B B B B B B B B B B B C C C B B B B B B B B B B B B C C C B B B B B B B B B B B B C C C B B B B B B B B B B B B C C C B B B B Ir Ir Nb Ir Ir Ir Nb Ir Ir Ir Nb Ir Ir Ir Nb Ir Ir Ir Nb Ir Ir Ir Nb Ir Ir Ir Nb Ir Ir Ir Nb Ir Ir Ir Nb Ir Ir Ir Nb Ir Ir Ir Nb Ir Ir Ir Nb Ir Ir Ir Nb Ir Ir Ir Nb Ir Ir Ir Nb Ir Ir Ir Nb Ir Ir Ir Nb Ir Ir Ir Nb Ir Ir Ir Nb Ir Ir Ir Nb Ir Ir Ir Nb Ir Ir Ir Nb Ir Ir Ir Nb Ir Ir Ir Nb Ir", "substrate_atoms": 270, "positions_from_the_learned_potential_A": [[-7.08, 4.87, 6.53], [-5.67, 5.7, 6.53], [-5.67, 4.17, 7.06], [-2.86, -1.26, 7.07], [-7.19, 3.76, 7.84], [-4.58, 5.27, 7.85], [-1.31, -0.84, 7.82], [-6.78, 1.48, 7.59], [-3.81, -2.36, 7.87], [-5.77, 0.56, 7.95], [-7.81, 2.39, 7.94], [-2.9, -1.08, 8.78], [-5.62, 4.01, 8.78], [-5.0, 1.02, 9.2], [-8.55, 1.91, 9.2], [-5.61, 5.76, 9.27], [-7.12, 4.85, 9.28], [-8.56, 0.2, 9.75], [-5.0, 2.72, 9.75], [-10.92, -7.66, 10.64], [-7.54, 1.41, 10.65], [-8.51, 2.93, 10.64], [-4.7, -2.35, 10.69], [-5.9, 1.5, 10.65], [-7.83, 4.38, 10.65], [-4.94, 6.26, 10.64], [-5.01, 2.73, 11.54], [-8.55, 0.19, 11.55], [-7.11, 4.85, 12.0], [-5.61, 5.76, 12.02], [-8.55, 1.92, 12.07], [-5.0, 1.02, 12.08], [-5.62, 4.02, 12.53], [-2.91, -1.1, 12.54], [-7.15, 3.83, 13.44], [-4.61, 5.25, 13.44], [-1.37, -0.89, 13.44], [-6.82, 1.49, 13.44], [-3.79, -2.33, 13.44], [-5.73, 0.56, 13.44], [-7.89, 2.44, 13.44], [-2.91, -1.1, 14.34], [-5.62, 4.02, 14.35], [-5.0, 1.02, 14.8], [-8.55, 1.92, 14.81], [-5.61, 5.76, 14.86], [-7.11, 4.85, 14.87], [-8.55, 0.19, 15.33], [-5.01, 2.73, 15.33], [-4.21, 7.66, 16.23], [-7.55, 1.42, 16.23], [-8.51, 2.94, 16.23], [-4.72, -2.35, 16.23], [-5.9, 1.51, 16.23], [-7.84, 4.39, 16.23], [-4.95, 6.27, 16.23], [-5.01, 2.73, 17.13], [-8.55, 0.19, 17.14], [-7.11, 4.85, 17.59], [-5.61, 5.76, 17.61], [-8.55, 1.92, 17.66], [-5.0, 1.02, 17.67], [-5.62, 4.02, 18.12], [-2.91, -1.1, 18.13], [-7.17, 3.87, 19.05], [-4.61, 5.25, 19.07], [-1.36, -0.91, 19.05], [-6.85, 1.49, 18.95], [-3.81, -2.32, 19.06], [-5.77, 0.56, 18.97], [-7.9, 2.47, 19.02], [-2.91, -1.09, 19.91], [-5.67, 4.06, 19.97], [-5.05, 1.08, 20.27], [-8.57, 1.96, 20.35], [-5.58, 5.74, 20.53], [-7.19, 4.88, 20.56], [-8.54, 0.2, 20.79], [-5.05, 2.79, 20.87], [-4.26, 7.63, 21.82], [-7.54, 1.44, 21.68], [-8.53, 2.94, 21.86], [-4.88, -2.26, 22.64], [-5.93, 1.49, 21.65], [-7.99, 4.43, 21.94], [-4.9, 6.19, 21.92], [-5.07, 2.63, 22.67], [-8.48, 0.19, 22.5], [-8.41, 1.81, 23.21], [-5.1, 1.02, 23.05], [-12.95, -2.79, 6.53], [-11.55, -1.96, 6.53], [-11.55, -3.5, 7.06], [-12.94, -1.26, 7.07], [-2.15, 3.76, 7.84], [-10.45, -2.39, 7.85], [-11.4, -0.84, 7.82], [-1.74, 1.48, 7.59], [-2.98, 5.3, 7.87], [-0.73, 0.56, 7.95], [-2.77, 2.39, 7.94], [-12.98, -1.08, 8.78], [-11.49, -3.66, 8.78], [-10.87, -6.65, 9.2], [-3.51, 1.91, 9.2], [-11.48, -1.91, 9.27], [-12.99, -2.82, 9.28], [-3.52, 0.2, 9.75], [-10.88, -4.94, 9.75], [-10.09, 0.01, 10.64], [-2.5, 1.41, 10.65], [-3.47, 2.93, 10.64], [-3.87, 5.32, 10.69], [-0.86, 1.5, 10.65], [-2.79, 4.38, 10.65], [-10.81, -1.41, 10.64], [-10.88, -4.93, 11.54], [-3.51, 0.19, 11.55], [-12.98, -2.82, 12.0], [-11.48, -1.91, 12.02], [-3.51, 1.92, 12.07], [-10.87, -6.65, 12.08], [-11.49, -3.64, 12.53], [-12.99, -1.1, 12.54], [-2.11, 3.83, 13.44], [-10.49, -2.41, 13.44], [-11.45, -0.89, 13.44], [-1.78, 1.49, 13.44], [-2.96, 5.34, 13.44], [-0.69, 0.56, 13.44], [-2.85, 2.44, 13.44], [-12.99, -1.1, 14.34], [-11.49, -3.64, 14.35], [-10.87, -6.65, 14.8], [-3.51, 1.92, 14.81], [-11.48, -1.91, 14.86], [-12.98, -2.82, 14.87], [-3.51, 0.19, 15.33], [-10.88, -4.93, 15.33], [-10.08, -0.0, 16.23], [-2.51, 1.42, 16.23], [-3.47, 2.94, 16.23], [-3.89, 5.32, 16.23], [-0.86, 1.51, 16.23], [-2.8, 4.39, 16.23], [-10.82, -1.4, 16.23], [-10.88, -4.93, 17.13], [-3.51, 0.19, 17.14], [-12.98, -2.82, 17.59], [-11.48, -1.91, 17.61], [-3.51, 1.92, 17.66], [-10.87, -6.65, 17.67], [-11.49, -3.64, 18.12], [-12.99, -1.1, 18.13], [-13.01, -3.82, 19.02], [-10.47, -2.42, 19.04], [-11.44, -0.91, 19.04], [-1.76, 1.49, 18.98], [-2.96, 5.32, 19.04], [-0.68, 0.54, 19.02], [-2.82, 2.44, 19.0], [-12.97, -1.14, 19.94], [-11.47, -3.65, 19.9], [-10.86, -6.68, 20.37], [-3.54, 1.98, 20.33], [-11.44, -1.96, 20.48], [-12.97, -2.84, 20.48], [-3.56, 0.24, 20.78], [-10.84, -4.92, 20.83], [-10.03, -0.12, 21.71], [-2.53, 1.47, 21.69], [-3.51, 3.01, 21.79], [-3.65, 5.47, 22.57], [-0.88, 1.51, 21.71], [-2.74, 4.4, 21.83], [-10.61, -1.55, 21.73], [-10.86, -4.97, 22.52], [-3.53, 0.21, 22.51], [-3.49, 1.86, 23.14], [-10.91, -6.56, 23.14], [-7.91, -2.79, 6.53], [-6.5, -1.96, 6.53], [-6.5, -3.5, 7.06], [-7.9, -1.26, 7.07], [-8.02, -3.9, 7.84], [-5.41, -2.39, 7.85], [-6.35, -0.84, 7.82], [-11.82, 1.48, 7.59], [-8.85, -2.36, 7.87], [-10.82, 0.56, 7.95], [-8.64, -5.28, 7.94], [-7.94, -1.08, 8.78], [-6.45, -3.66, 8.78], [-10.04, 1.02, 9.2], [-9.38, -5.76, 9.2], [-6.44, -1.91, 9.27], [-7.95, -2.82, 9.28], [-13.6, 0.2, 9.75], [-10.05, 2.72, 9.75], [-5.05, 0.01, 10.64], [-12.58, 1.41, 10.65], [-9.34, -4.74, 10.64], [-9.74, -2.35, 10.69], [-10.94, 1.5, 10.65], [-8.66, -3.28, 10.65], [-5.77, -1.41, 10.64], [-10.05, 2.73, 11.54], [-13.59, 0.19, 11.55], [-7.94, -2.82, 12.0], [-6.44, -1.91, 12.02], [-9.38, -5.74, 12.07], [-10.04, 1.02, 12.08], [-6.45, -3.64, 12.53], [-7.95, -1.1, 12.54], [-7.98, -3.83, 13.44], [-5.44, -2.41, 13.44], [-6.41, -0.89, 13.44], [-11.86, 1.49, 13.44], [-8.83, -2.33, 13.44], [-10.78, 0.56, 13.44], [-8.72, -5.23, 13.44], [-7.95, -1.1, 14.34], [-6.45, -3.64, 14.35], [-10.04, 1.02, 14.8], [-9.38, -5.74, 14.81], [-6.44, -1.91, 14.86], [-7.94, -2.82, 14.87], [-13.59, 0.19, 15.33], [-10.05, 2.73, 15.33], [-5.04, -0.0, 16.23], [-12.59, 1.42, 16.23], [-9.34, -4.73, 16.23], [-9.76, -2.35, 16.23], [-10.94, 1.51, 16.23], [-8.67, -3.28, 16.23], [-5.78, -1.4, 16.23], [-10.05, 2.73, 17.13], [-13.59, 0.19, 17.14], [-7.94, -2.82, 17.59], [-6.44, -1.91, 17.61], [-9.38, -5.74, 17.66], [-10.04, 1.02, 17.67], [-6.45, -3.64, 18.12], [-7.95, -1.1, 18.13], [-7.98, -3.83, 19.05], [-5.44, -2.41, 19.05], [-6.41, -0.91, 19.02], [-11.84, 1.47, 18.95], [-8.83, -2.35, 19.04], [-10.77, 0.54, 19.0], [-8.69, -5.25, 19.02], [-7.94, -1.12, 19.89], [-6.47, -3.63, 19.95], [-10.06, 1.01, 20.33], [-9.33, -5.8, 20.37], [-6.46, -1.92, 20.47], [-7.95, -2.82, 20.51], [-13.6, 0.11, 20.93], [-10.07, 2.75, 20.94], [-5.11, 0.01, 21.66], [-12.55, 1.32, 21.8], [-9.26, -4.76, 21.77], [-9.65, -2.34, 22.59], [-10.93, 1.38, 21.71], [-8.58, -3.31, 21.89], [-5.7, -1.41, 21.71], [-10.13, 2.56, 22.67], [-13.64, 0.16, 22.79], [-9.32, -5.79, 23.18], [-10.01, 0.85, 23.08], [-11.58, -5.7, 34.43], [-2.45, 0.05, 34.43], [-0.56, 0.05, 32.6], [-2.56, 1.97, 32.55], [-11.58, -5.7, 30.57], [-2.45, 0.05, 30.56], [-0.53, 0.05, 28.67], [-2.6, 1.99, 28.63], [-11.58, -5.7, 26.85], [-2.42, 0.05, 26.71], [-1.06, -0.38, 24.47], [-2.4, 2.13, 24.88], [-4.45, 1.97, 34.43], [-6.23, 0.05, 34.43], [-4.34, 0.05, 32.6], [-6.34, 1.97, 32.55], [-4.45, 1.97, 30.57], [-6.23, 0.05, 30.56], [-4.36, 0.05, 28.63], [-6.32, 1.96, 28.57], [-4.43, 1.96, 26.57], [-6.21, 0.01, 26.54], [-4.13, -0.1, 24.78], [-6.33, 1.93, 24.63], [-4.66, 5.8, 34.43], [-6.44, 3.88, 34.43], [-4.56, 3.88, 32.6], [-6.55, 5.8, 32.55], [-4.66, 5.8, 30.57], [-6.45, 3.89, 30.56], [-4.54, 3.88, 28.61], [-6.56, 5.77, 28.59], [-4.7, 5.83, 26.61], [-6.46, 3.89, 26.56], [-4.58, 3.92, 24.7], [-2.59, -1.68, 22.99], [-8.01, -1.86, 34.43], [-9.79, -3.78, 34.43], [-7.91, -3.78, 32.6], [-9.91, -1.86, 32.55], [-8.01, -1.87, 30.57], [-9.8, -3.78, 30.56], [-7.88, -3.79, 28.61], [-9.9, -1.85, 28.6], [-7.99, -1.95, 26.61], [-9.81, -3.8, 26.75], [-7.96, -3.7, 23.87], [-10.03, -2.16, 24.7], [-8.23, 1.97, 34.43], [-10.01, 0.05, 34.43], [-8.12, 0.05, 32.6], [-10.12, 1.97, 32.55], [-8.23, 1.97, 30.57], [-10.01, 0.05, 30.56], [-8.1, 0.04, 28.58], [-10.12, 1.93, 28.56], [-8.19, 1.93, 26.6], [-9.98, -0.0, 26.56], [-8.14, -0.22, 24.63], [-10.12, 2.1, 24.74], [-4.23, -1.86, 34.43], [-6.01, -3.78, 34.43], [-8.34, 3.88, 32.6], [-6.12, -1.86, 32.55], [-4.23, -1.87, 30.57], [-6.02, -3.78, 30.56], [-8.36, 3.84, 28.62], [-6.11, -1.85, 28.59], [-4.19, -1.93, 26.62], [-6.0, -3.78, 26.65], [-8.01, 4.08, 24.38], [-6.07, -2.07, 24.58], [-11.79, -1.86, 34.43], [-2.66, 3.88, 34.43], [-11.69, -3.78, 32.6], [-13.69, -1.86, 32.55], [-11.8, -1.87, 30.57], [-2.67, 3.89, 30.56], [-11.67, -3.78, 28.63], [-13.71, -1.84, 28.61], [-11.87, -1.82, 26.6], [-2.71, 3.98, 26.67], [-12.41, -3.33, 23.58], [-13.87, -1.57, 24.57], [-12.01, 1.97, 34.43], [-13.79, 0.05, 34.43], [-11.9, 0.05, 32.6], [-9.69, -5.7, 32.55], [-12.01, 1.97, 30.57], [-13.8, 0.05, 30.56], [-11.93, 0.05, 28.55], [-9.65, -5.7, 28.65], [-12.02, 1.96, 26.59], [-13.82, 0.11, 26.67], [-11.77, -0.03, 24.65], [-10.6, -4.98, 24.62]], "relaxed_positions_A": [[-7.08, 4.87, 6.53], [-5.67, 5.7, 6.53], [-5.67, 4.17, 7.06], [-2.86, -1.26, 7.07], [-7.19, 3.76, 7.84], [-4.58, 5.27, 7.85], [-1.31, -0.84, 7.82], [-6.78, 1.48, 7.59], [-3.81, -2.36, 7.87], [-5.77, 0.56, 7.95], [-7.81, 2.39, 7.94], [-2.9, -1.08, 8.78], [-5.62, 4.01, 8.78], [-5.0, 1.02, 9.2], [-8.55, 1.91, 9.2], [-5.61, 5.76, 9.27], [-7.12, 4.85, 9.28], [-8.56, 0.2, 9.75], [-5.0, 2.72, 9.75], [-10.92, -7.66, 10.64], [-7.54, 1.41, 10.65], [-8.51, 2.93, 10.64], [-4.7, -2.35, 10.69], [-5.9, 1.5, 10.65], [-7.83, 4.38, 10.65], [-4.94, 6.26, 10.64], [-5.01, 2.73, 11.54], [-8.55, 0.19, 11.55], [-7.11, 4.85, 12.0], [-5.61, 5.76, 12.02], [-8.55, 1.92, 12.07], [-5.0, 1.02, 12.08], [-5.62, 4.02, 12.53], [-2.91, -1.1, 12.54], [-7.15, 3.83, 13.44], [-4.61, 5.25, 13.44], [-1.37, -0.89, 13.44], [-6.82, 1.49, 13.44], [-3.79, -2.33, 13.44], [-5.73, 0.56, 13.44], [-7.89, 2.44, 13.44], [-2.91, -1.1, 14.34], [-5.62, 4.02, 14.35], [-5.0, 1.02, 14.8], [-8.55, 1.92, 14.81], [-5.61, 5.76, 14.86], [-7.11, 4.85, 14.87], [-8.55, 0.19, 15.33], [-5.01, 2.73, 15.33], [-4.21, 7.66, 16.23], [-7.55, 1.42, 16.23], [-8.51, 2.94, 16.23], [-4.72, -2.35, 16.23], [-5.9, 1.51, 16.23], [-7.84, 4.39, 16.23], [-4.95, 6.27, 16.23], [-5.01, 2.73, 17.13], [-8.55, 0.19, 17.14], [-7.11, 4.85, 17.59], [-5.61, 5.76, 17.61], [-8.55, 1.92, 17.66], [-5.0, 1.02, 17.67], [-5.62, 4.02, 18.12], [-2.91, -1.1, 18.13], [-7.17, 3.87, 19.05], [-4.61, 5.25, 19.06], [-1.36, -0.91, 19.05], [-6.85, 1.5, 18.99], [-3.8, -2.31, 19.05], [-5.77, 0.56, 18.98], [-7.9, 2.47, 19.01], [-2.9, -1.1, 19.93], [-5.66, 4.05, 19.95], [-5.03, 1.05, 20.3], [-8.55, 1.95, 20.36], [-5.59, 5.73, 20.52], [-7.17, 4.88, 20.56], [-8.54, 0.2, 20.81], [-5.05, 2.78, 20.89], [-4.26, 7.57, 21.85], [-7.53, 1.42, 21.7], [-8.49, 2.96, 21.86], [-4.81, -2.27, 22.65], [-5.91, 1.48, 21.66], [-7.93, 4.43, 21.95], [-4.94, 6.15, 21.92], [-5.07, 2.65, 22.7], [-8.51, 0.19, 22.53], [-8.39, 1.83, 23.24], [-5.13, 1.04, 23.08], [-12.95, -2.79, 6.53], [-11.55, -1.96, 6.53], [-11.55, -3.5, 7.06], [-12.94, -1.26, 7.07], [-2.15, 3.76, 7.84], [-10.45, -2.39, 7.85], [-11.4, -0.84, 7.82], [-1.74, 1.48, 7.59], [-2.98, 5.3, 7.87], [-0.73, 0.56, 7.95], [-2.77, 2.39, 7.94], [-12.98, -1.08, 8.78], [-11.49, -3.66, 8.78], [-10.87, -6.65, 9.2], [-3.51, 1.91, 9.2], [-11.48, -1.91, 9.27], [-12.99, -2.82, 9.28], [-3.52, 0.2, 9.75], [-10.88, -4.94, 9.75], [-10.09, 0.01, 10.64], [-2.5, 1.41, 10.65], [-3.47, 2.93, 10.64], [-3.87, 5.32, 10.69], [-0.86, 1.5, 10.65], [-2.79, 4.38, 10.65], [-10.81, -1.41, 10.64], [-10.88, -4.93, 11.54], [-3.51, 0.19, 11.55], [-12.98, -2.82, 12.0], [-11.48, -1.91, 12.02], [-3.51, 1.92, 12.07], [-10.87, -6.65, 12.08], [-11.49, -3.64, 12.53], [-12.99, -1.1, 12.54], [-2.11, 3.83, 13.44], [-10.49, -2.41, 13.44], [-11.45, -0.89, 13.44], [-1.78, 1.49, 13.44], [-2.96, 5.34, 13.44], [-0.69, 0.56, 13.44], [-2.85, 2.44, 13.44], [-12.99, -1.1, 14.34], [-11.49, -3.64, 14.35], [-10.87, -6.65, 14.8], [-3.51, 1.92, 14.81], [-11.48, -1.91, 14.86], [-12.98, -2.82, 14.87], [-3.51, 0.19, 15.33], [-10.88, -4.93, 15.33], [-10.08, -0.0, 16.23], [-2.51, 1.42, 16.23], [-3.47, 2.94, 16.23], [-3.89, 5.32, 16.23], [-0.86, 1.51, 16.23], [-2.8, 4.39, 16.23], [-10.82, -1.4, 16.23], [-10.88, -4.93, 17.13], [-3.51, 0.19, 17.14], [-12.98, -2.82, 17.59], [-11.48, -1.91, 17.61], [-3.51, 1.92, 17.66], [-10.87, -6.65, 17.67], [-11.49, -3.64, 18.12], [-12.99, -1.1, 18.13], [-13.01, -3.83, 19.03], [-10.47, -2.41, 19.04], [-11.45, -0.91, 19.04], [-1.78, 1.48, 19.02], [-2.96, 5.33, 19.05], [-0.69, 0.56, 19.03], [-2.84, 2.45, 19.01], [-12.97, -1.13, 19.95], [-11.48, -3.65, 19.9], [-10.87, -6.68, 20.39], [-3.54, 1.98, 20.36], [-11.44, -1.96, 20.49], [-12.98, -2.84, 20.5], [-3.55, 0.22, 20.82], [-10.85, -4.91, 20.85], [-10.03, -0.13, 21.73], [-2.53, 1.48, 21.74], [-3.51, 3.02, 21.81], [-3.69, 5.43, 22.56], [-0.87, 1.51, 21.73], [-2.74, 4.41, 21.85], [-10.63, -1.56, 21.77], [-10.85, -4.98, 22.56], [-3.49, 0.22, 22.56], [-3.49, 1.88, 23.17], [-10.9, -6.57, 23.14], [-7.91, -2.79, 6.53], [-6.5, -1.96, 6.53], [-6.5, -3.5, 7.06], [-7.9, -1.26, 7.07], [-8.02, -3.9, 7.84], [-5.41, -2.39, 7.85], [-6.35, -0.84, 7.82], [-11.82, 1.48, 7.59], [-8.85, -2.36, 7.87], [-10.82, 0.56, 7.95], [-8.64, -5.28, 7.94], [-7.94, -1.08, 8.78], [-6.45, -3.66, 8.78], [-10.04, 1.02, 9.2], [-9.38, -5.76, 9.2], [-6.44, -1.91, 9.27], [-7.95, -2.82, 9.28], [-13.6, 0.2, 9.75], [-10.05, 2.72, 9.75], [-5.05, 0.01, 10.64], [-12.58, 1.41, 10.65], [-9.34, -4.74, 10.64], [-9.74, -2.35, 10.69], [-10.94, 1.5, 10.65], [-8.66, -3.28, 10.65], [-5.77, -1.41, 10.64], [-10.05, 2.73, 11.54], [-13.59, 0.19, 11.55], [-7.94, -2.82, 12.0], [-6.44, -1.91, 12.02], [-9.38, -5.74, 12.07], [-10.04, 1.02, 12.08], [-6.45, -3.64, 12.53], [-7.95, -1.1, 12.54], [-7.98, -3.83, 13.44], [-5.44, -2.41, 13.44], [-6.41, -0.89, 13.44], [-11.86, 1.49, 13.44], [-8.83, -2.33, 13.44], [-10.78, 0.56, 13.44], [-8.72, -5.23, 13.44], [-7.95, -1.1, 14.34], [-6.45, -3.64, 14.35], [-10.04, 1.02, 14.8], [-9.38, -5.74, 14.81], [-6.44, -1.91, 14.86], [-7.94, -2.82, 14.87], [-13.59, 0.19, 15.33], [-10.05, 2.73, 15.33], [-5.04, -0.0, 16.23], [-12.59, 1.42, 16.23], [-9.34, -4.73, 16.23], [-9.76, -2.35, 16.23], [-10.94, 1.51, 16.23], [-8.67, -3.28, 16.23], [-5.78, -1.4, 16.23], [-10.05, 2.73, 17.13], [-13.59, 0.19, 17.14], [-7.94, -2.82, 17.59], [-6.44, -1.91, 17.61], [-9.38, -5.74, 17.66], [-10.04, 1.02, 17.67], [-6.45, -3.64, 18.12], [-7.95, -1.1, 18.13], [-7.98, -3.83, 19.05], [-5.44, -2.41, 19.05], [-6.41, -0.9, 19.03], [-11.86, 1.48, 18.99], [-8.83, -2.33, 19.04], [-10.78, 0.55, 19.0], [-8.71, -5.24, 19.02], [-7.93, -1.11, 19.91], [-6.46, -3.63, 19.95], [-10.06, 1.01, 20.34], [-9.34, -5.78, 20.39], [-6.44, -1.92, 20.5], [-7.95, -2.81, 20.53], [-13.6, 0.12, 20.95], [-10.05, 2.76, 20.94], [-5.09, -0.02, 21.72], [-12.55, 1.35, 21.8], [-9.26, -4.73, 21.78], [-9.68, -2.33, 22.66], [-10.92, 1.42, 21.72], [-8.6, -3.28, 21.91], [-5.69, -1.43, 21.78], [-10.08, 2.57, 22.68], [-13.66, 0.14, 22.8], [-9.35, -5.8, 23.17], [-10.03, 0.88, 23.09], [-11.61, -5.67, 34.49], [-2.48, 0.08, 34.49], [-0.6, 0.08, 32.66], [-2.59, 2.0, 32.61], [-11.62, -5.67, 30.63], [-2.49, 0.08, 30.62], [-0.58, 0.09, 28.7], [-2.63, 2.03, 28.69], [-11.62, -5.67, 26.9], [-2.48, 0.08, 26.77], [-1.12, -0.29, 24.61], [-2.42, 2.19, 24.92], [-4.48, 2.0, 34.49], [-6.26, 0.08, 34.49], [-4.38, 0.08, 32.66], [-6.38, 2.0, 32.61], [-4.48, 2.0, 30.63], [-6.27, 0.08, 30.62], [-4.4, 0.08, 28.68], [-6.37, 1.98, 28.62], [-4.48, 2.0, 26.62], [-6.24, 0.04, 26.6], [-4.19, -0.03, 24.84], [-6.35, 1.95, 24.65], [-4.7, 5.83, 34.49], [-6.48, 3.91, 34.49], [-4.59, 3.91, 32.66], [-6.59, 5.83, 32.61], [-4.7, 5.83, 30.63], [-6.48, 3.92, 30.62], [-4.59, 3.91, 28.66], [-6.61, 5.81, 28.63], [-4.72, 5.87, 26.66], [-6.49, 3.92, 26.59], [-4.58, 3.94, 24.78], [-2.6, -1.59, 23.14], [-8.05, -1.84, 34.49], [-9.83, -3.75, 34.49], [-7.94, -3.75, 32.66], [-9.94, -1.84, 32.61], [-8.05, -1.84, 30.63], [-9.84, -3.75, 30.62], [-7.92, -3.77, 28.64], [-9.94, -1.82, 28.65], [-8.02, -1.91, 26.65], [-9.86, -3.77, 26.82], [-7.97, -3.63, 23.9], [-10.06, -2.16, 24.75], [-8.26, 2.0, 34.49], [-10.05, 0.08, 34.49], [-8.16, 0.08, 32.66], [-10.16, 2.0, 32.61], [-8.27, 2.0, 30.63], [-10.05, 0.08, 30.62], [-8.14, 0.06, 28.62], [-10.14, 1.97, 28.61], [-8.22, 1.95, 26.63], [-10.02, 0.03, 26.58], [-8.14, -0.18, 24.69], [-10.18, 2.13, 24.75], [-4.27, -1.84, 34.49], [-6.05, -3.75, 34.49], [-8.37, 3.91, 32.66], [-6.16, -1.84, 32.61], [-4.27, -1.84, 30.63], [-6.05, -3.75, 30.62], [-8.39, 3.88, 28.65], [-6.15, -1.84, 28.64], [-4.23, -1.89, 26.63], [-6.03, -3.75, 26.7], [-8.11, 4.11, 24.45], [-6.15, -2.04, 24.55], [-11.83, -1.84, 34.49], [-2.7, 3.91, 34.49], [-11.72, -3.75, 32.66], [-13.72, -1.84, 32.61], [-11.83, -1.84, 30.63], [-2.7, 3.92, 30.62], [-11.69, -3.76, 28.69], [-13.75, -1.8, 28.67], [-11.92, -1.8, 26.66], [-2.75, 4.0, 26.76], [-12.41, -3.31, 23.63], [-13.91, -1.53, 24.56], [-12.04, 2.0, 34.49], [-13.83, 0.08, 34.49], [-11.94, 0.08, 32.66], [-9.73, -5.67, 32.61], [-12.05, 2.0, 30.63], [-13.83, 0.08, 30.62], [-11.95, 0.08, 28.59], [-9.68, -5.68, 28.7], [-12.04, 1.99, 26.61], [-13.84, 0.14, 26.69], [-11.83, -0.0, 24.71], [-10.57, -5.03, 24.67]], "largest_force_eV_per_A": 0.033}, "notes_on_the_results": {"warnings": ["Alone, the slab of B₄C has states deep in its gap, as a face that isn't fully reconstructed does. Its bare levels, the dipole and the work may therefore be far from a real surface's, and so may the line-up where the crystals hardly bond.", "The joined cell has rearranged, moving an atom of Ir in NbIr₃ by 1.6 Å, and another search could end elsewhere.", "The crystals have begun to react or mix, and the values include that. These atoms have lost at least half of their shortest bonds to their own crystal, and are bonded to the other: 1 Ir of NbIr₃ (from Ir to B).", "Alone, the slab of B₄C has rearranged, moving an atom of B by 1.9 Å. Its bare levels are that slab's, and the work is measured against it.", "The method joins the film to the table's slab again only where under 0.5 J/m² of work is left, so this joined cell is the search's own, and may not be the lowest. A lower one would have a higher work, and could have another line-up and dipole.", "The comparison with measurements had each search's own bare slabs and joined cell, so it doesn't test a work that is found this way."]}, "run_times": ["structure search with the learned potential PET-MAD and D3 (366 atoms): 1,777 s on 16 vCPUs (AMD EPYC).", "r²SCAN+rVV10 potentials and edges of a bulk crystal in our DFT code (15 atoms): 5 s on 16 vCPUs (AMD EPYC).", "HSE06 band edges of a bulk crystal in our DFT code (15 atoms): 6 s on 16 vCPUs (AMD EPYC).", "r²SCAN+rVV10 relaxation of a slab in our DFT code, 8 runs (96 to 366 atoms): 87 to 3,659 s each on 16 vCPUs (AMD EPYC, Intel Xeon).", "r²SCAN+rVV10 single point of a slab in our DFT code, 3 runs (366 atoms): 510 to 1,116 s each on 60 vCPUs (AMD EPYC, Intel Xeon).", "r²SCAN+rVV10 single point of a slab in our DFT code, 4 runs (96 to 270 atoms): 127 to 232 s each on 16 vCPUs (AMD EPYC, Intel Xeon).", "r²SCAN+rVV10 single point of the table's slab in our DFT code (270 atoms): 160 s on 16 vCPUs (AMD EPYC).", "HSE06 band edges of B₄C, at listed points and over the zone, in our DFT code (15 atoms): 14 s on 16 vCPUs (AMD EPYC)."]}